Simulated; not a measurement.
{"formula": "LaPt4Cu", "space_group": "P-6m2", "property": "plasma frequency and Fermi velocity", "method": {"name": "r²SCAN", "program": "The DFT code and BoltzTraP2 26.3.1", "known_error": "In our tests on 28 metals, its plasma frequencies missed the measured ones by 13% in the median and were mostly too high, most of all in the magnets Fe and FeSn, at 1.7 and 2.6 times the measured."}, "notes": ["BoltzTraP2 interpolated the bands from 2508 irreducible k-points. The sums over the Fermi surface are at 300 K, without spin–orbit coupling. The plasma frequency is Drude's, unscreened. All electrons are taken to have one mean free path λ, which isn't calculated. Correlations that make electrons heavier are left out."], "values": {"plasma_frequency_eV": 3.27, "rms_fermi_velocity_1e5_m_per_s": 2.84, "resistivity_times_mean_free_path_1e-16_ohm_m2": 15.7, "lowest_plasma_frequency_eV": 2.95, "highest_plasma_frequency_eV": 3.83, "resistivity_times_mean_free_path_along_best_axis_1e-16_ohm_m2": 10.9, "resistivity_times_mean_free_path_along_worst_axis_1e-16_ohm_m2": 20.0}, "structure": {"cell": {"a": 5.402, "c": 4.3}, "sites": [["La", "1a", 0, 0, 0], ["Pt", "1c", "1/3", "2/3", 0], ["Pt", "3k", 0.5028, 0.4972, 0.5], ["Cu", "1e", "2/3", "1/3", 0]], "relaxed_in": "r²SCAN", "starting_structure": "a guess, made by putting other elements into another crystal's structure, and relaxing or resizing it with learned potentials"}, "ground_state": {"method": "r²SCAN", "program": "dft", "energy_above_hull_meV_per_atom": 14, "magnetic_order": "none"}, "notes_on_the_results": {"notes": ["The plasma frequency is 2.95 eV in the ab plane and 3.83 along c, with a root mean square of 3.27. On their own k-mesh, these sums have 0.92 states per eV and atom at the Fermi level.", "The resistivity times λ is 20.0 × 10⁻¹⁶ Ω m² in the ab plane and 10.9 along c, with a harmonic mean of 15.7."]}, "run_times": {"this_property": ["r²SCAN single point with band energies, 6 runs (6 atoms, 576 k-points): from 18 s (bands at 72 k-points) to 40 s (bands at 320 k-points) on 4 vCPUs (AMD EPYC), summing to 3.4 min.", "r²SCAN single point with band energies, 4 runs (6 atoms, 576 k-points): from 11 s (bands at 363 k-points) to 24 s (bands at 1,254 k-points) on 16 vCPUs (AMD EPYC), summing to 77 s.", "BoltzTraP2, band interpolation and Boltzmann transport, 5 runs (6 atoms): from 5 s (6 bands, 72 irreducible k-points) to 67 s (7 bands, 2,508 irreducible k-points) on 4 vCPUs (AMD EPYC), summing to 97 s.", "Together these used 40 vCPU-minutes."]}}